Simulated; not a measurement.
{"series": "Thermal ALD on C54-TiSi₂(111) with SiH2I2", "what_changes": "the metal's precursor", "about": "These values are gathered from the members' own records, and the series may have further members that aren't given here. A pair of members is compared in the methods that have both. The methods disagree on it if two put it in opposite orders, each by more than any stated margin, and it's otherwise too close to tell if one is within that margin. Signs are counted likewise. A percentage is null where the mean size is within the margin. Agreement between methods doesn't show that they're right.", "quantities": [{"quantity": "the lowest temperature at which the precursor by itself goes on depositing its metal, or a carbide, nitride, oxide or phosphide of it, in K", "methods_and_checks": ["Our own mean-field simulations of thermal ALD on one face of the film, every 25 °C from 50 to 650 °C, with rate constants from plane-wave DFT: rev-vdW-DF2's structures and vibrations, and each functional's single points. Doses are 10 Pa of the precursor for 2 s and 100 Pa of each co-reactant for 10 s. optB88-vdW is close kin to rev-vdW-DF2, and RPBE has no dispersion, which can give a molecule a false barrier to landing. The model has only the film's own surface and buries free carbon only where a quantity says so, so it can miss the decomposition that ends a real window. It assumes that by-products never return, so that an uphill cycle can run, that a dose of Si or B limits itself, and that just one layer of a compound film can react in a cycle, and mixes freely. It also assumes that H and a co-reactant's own species don't crowd the precursor's, though in DFT's layers they do. Many windows rest on that, so a note gives rev-vdW-DF2's value with shared crowding where it differs. Each cycle has its own list of steps, whose choice can change a carbon-bearing precursor's growth hundreds of times, and decide whether there is any. A full layer can jam, since a step's products need their whole size in it, which can give a false lack of growth. Growth can be very sensitive to those sizes: making one residue 7% smaller cut one cycle's a hundredfold, and giving fragments that differ only in H their own sizes, in place of one, moved some onsets by over 200 K, in several functionals alike. Growth counts as the film's where it's near its composition, the precursor doesn't go on depositing with its residues, and no one foreign solid stays favoured, with over one atom a nm² of its foreign elements on the face, through all the doses (in unlimited growth, the precursor's) of the last cycle, or of most of the last ones where they swing. One usually is after some dose, so a real film may be impure. Growth doesn't count as self-limited where a longer dose of the precursor, or of a co-reactant with Al or Zn, was found to raise the deposit steeply, to several layers. All four functionals put every checked deposition from a halide, a carbonyl or RuO4 too far uphill, by about half of its enthalpy's mean size, so a lack of growth, or etching, may be false even where they agree. This model missed our pass mark against published processes (70% of each outcome right, and temperatures within 50 K, better than guessing their median and 75% in order). So did an earlier version, whose cases guided its changes. It ran at its own doses, on flat faces, and is fitted to no case, but wasn't built blind to any. Growth counted, self-limited or not, at any temperature that the paper tried, unless one foreign solid stayed favoured. The figures are rev-vdW-DF2's. Its new cases are too few for a pass. Of 6 processes that grew the metal, it grew it in 3, but all of those are just old cases with one more dose. In 6 that grew an oxide or a nitride, it grew no metal, but nothing else either. For 7 precursors, its temperatures of decomposition were a mean 219 K from the published ones (42% of the absolute temperature; +162 K with its sign), or 120 K (23%; +40 K) if their carbon can become graphite, against 85 K for guessing their median. Many of the published ones are only upper bounds, and one is disputed. On the old cases, which are no test of the changes, it grew the metal in 19 of the 24 that did (RPBE in 4, and rev-vdW-DF2 in 2 if every adsorbate crowds every other), and wrongly in 3 of the 11 that didn't. It was off by 78 K (16%; +58 K) in 18 lowest reported temperatures of growth, against 47 K for guessing, and by 267 K (50%; +255 K) in 8 of decomposition, or 126 K (24%; +37 K) with graphite, against 86 K. Temperatures outside 50 to 650 °C count as those ends, and without graphite 9 of the 15 precursors didn't decompose below 650 °C. Most of the processes that grew the metal burn the ligands of Ru, Rh or Ir, and none confirms the model's growth from a chloride, or of a silicide or an aluminide. The model also missed our pass mark on published processes for Co, Cu, Ni, Pt, W and four nitrides, with no silicide or aluminide among them. They were listed beforehand, but the model was then changed after runs on closely related cycles, and a few weren't calculated. In rev-vdW-DF2 it grew the metal in 13 of 15 that did (7 if every adsorbate crowds every other, and 4 in RPBE), though two of those were only a Cu precursor's own decomposition. The count stayed at 13 until more of nitrogen's steps were added, which made it 14, but that came after these results had been seen, so the gain is no test. It grew the metal in just 2 of 12 more that had been set aside as poorer tests. It grew a conducting nitride in 2 of 10 that did, and only from 450 °C. Of 28 that gave an oxide, another nitride or nothing, it wrongly grew the conductor in 11 (4 with that crowding), and nothing in 14. With O₂ or O₃ as the only co-reactant, all 12 processes of Co, Cu, Ni and W really gave oxides, but it gave the metal in 7. It was off by a mean 122 K (23% of the absolute temperature; +89 K with its sign) in 11 lowest reported temperatures of growth, most of all on the nitrides, against 79 K for guessing their median. In 11 temperatures of decomposition, many only bounds and none on Cu or Ni, it was off by 264 K (51%; +264 K), or 135 K (26%; +84 K) with graphite, against 66 K. Those figures count as 650 °C the 2 that didn't grow below that, and the 7 that didn't decompose (1 with graphite)."], "members": [{"member": "Ti(C6H6)2", "note": "No temperature can be given in rev-vdW-DF2, r²SCAN+rVV10, optB88-vdW and RPBE. The precursor's carbon has no sink in the model's main runs, so any that stays shuts the face, and limits the growth by assumption. A lack of deposition by the precursor alone, or a window's upper end, is therefore no sign that it's stable. In the other limit, if its carbon can also become graphite with no barrier, which may be too easy, the precursor alone first goes on depositing at 425 °C in rev-vdW-DF2. Only bare C atoms and chains become graphite, so any other fragments can jam the face, and delay that by over 100 K."}, {"member": "Ti(CH3)2Cp2", "note": "No temperature can be given in rev-vdW-DF2, r²SCAN+rVV10, optB88-vdW and RPBE. The precursor's carbon has no sink in the model's main runs, so any that stays shuts the face, and limits the growth by assumption. A lack of deposition by the precursor alone, or a window's upper end, is therefore no sign that it's stable. In the other limit, if its carbon can also become graphite with no barrier, which may be too easy, the precursor alone first goes on depositing at 475 °C in rev-vdW-DF2. Only bare C atoms and chains become graphite, so any other fragments can jam the face, and delay that by over 100 K."}, {"member": "Ti(CH3)Cl3", "note": "No temperature can be given in rev-vdW-DF2, r²SCAN+rVV10, optB88-vdW and RPBE. The precursor's carbon has no sink in the model's main runs, so any that stays shuts the face, and limits the growth by assumption. A lack of deposition by the precursor alone, or a window's upper end, is therefore no sign that it's stable. In the other limit, if its carbon can also become graphite with no barrier, which may be too easy, the precursor alone first goes on depositing at 200 °C in rev-vdW-DF2. Only bare C atoms and chains become graphite, so any other fragments can jam the face, and delay that by over 100 K. Near or below the simulated amounts of C*, DFT's layers rebuild the face or react, so their saturation is unsure, and a real face may go on reacting."}, {"member": "Ti(CH3CH(CH3)O)4", "note": "No temperature can be given in rev-vdW-DF2, r²SCAN+rVV10, optB88-vdW and RPBE. The precursor's carbon has no sink in the model's main runs, so any that stays shuts the face, and limits the growth by assumption. A lack of deposition by the precursor alone, or a window's upper end, is therefore no sign that it's stable. In the other limit, if its carbon can also become graphite with no barrier, which may be too easy, the precursor alone first goes on depositing at 650 °C in rev-vdW-DF2. Only bare C atoms and chains become graphite, so any other fragments can jam the face, and delay that by over 100 K. Near or below the simulated amounts of O*, DFT's layers rebuild the face or react, so their saturation is unsure, and a real face may go on reacting."}, {"member": "Ti(N(CH3)2)2Cl2", "note": "No temperature can be given in RPBE. Any metal from the precursor by itself grows at this compound face's rates, though it would soon cover the face, so such growth may be false. The precursor's carbon has no sink in the model's main runs, so any that stays shuts the face, and limits the growth by assumption. A lack of deposition by the precursor alone, or a window's upper end, is therefore no sign that it's stable. In the other limit, if its carbon can also become graphite with no barrier, which may be too easy, the precursor alone first goes on depositing at 225 °C in rev-vdW-DF2. Only bare C atoms and chains become graphite, so any other fragments can jam the face, and delay that by over 100 K. Near or below the simulated amounts of C*, DFT's layers rebuild the face or react, so their saturation is unsure, and a real face may go on reacting.", "rev-vdW-DF2": 523.0, "r²SCAN+rVV10": 573.0, "optB88-vdW": 548.0}, {"member": "Ti(N(CH3)2)3Cp", "note": "No temperature can be given in rev-vdW-DF2, r²SCAN+rVV10, optB88-vdW and RPBE. The precursor's carbon has no sink in the model's main runs, so any that stays shuts the face, and limits the growth by assumption. A lack of deposition by the precursor alone, or a window's upper end, is therefore no sign that it's stable. In the other limit, if its carbon can also become graphite with no barrier, which may be too easy, the precursor alone first goes on depositing at 575 °C in rev-vdW-DF2. Only bare C atoms and chains become graphite, so any other fragments can jam the face, and delay that by over 100 K."}, {"member": "Ti(N(CH3)2)4", "note": "No temperature can be given in RPBE. With shared crowding, 448 K. Any metal from the precursor by itself grows at this compound face's rates, though it would soon cover the face, so such growth may be false. The precursor's carbon has no sink in the model's main runs, so any that stays shuts the face, and limits the growth by assumption. A lack of deposition by the precursor alone, or a window's upper end, is therefore no sign that it's stable. In the other limit, if its carbon can also become graphite with no barrier, which may be too easy, the precursor alone first goes on depositing at 150 °C in rev-vdW-DF2. Only bare C atoms and chains become graphite, so any other fragments can jam the face, and delay that by over 100 K. Near or below the simulated amounts of C*, DFT's layers rebuild the face or react, so their saturation is unsure, and a real face may go on reacting.", "rev-vdW-DF2": 523.0, "r²SCAN+rVV10": 523.0}, {"member": "TiBr4", "note": "None up to 923 K in rev-vdW-DF2, r²SCAN+rVV10, optB88-vdW and RPBE."}, {"member": "TiCl4", "note": "None up to 923 K in rev-vdW-DF2, r²SCAN+rVV10, optB88-vdW and RPBE."}, {"member": "TiCpCl3", "note": "No temperature can be given in rev-vdW-DF2, r²SCAN+rVV10, optB88-vdW and RPBE. The precursor's carbon has no sink in the model's main runs, so any that stays shuts the face, and limits the growth by assumption. A lack of deposition by the precursor alone, or a window's upper end, is therefore no sign that it's stable. In the other limit, if its carbon can also become graphite with no barrier, which may be too easy, the precursor alone first goes on depositing at 475 °C in rev-vdW-DF2. Only bare C atoms and chains become graphite, so any other fragments can jam the face, and delay that by over 100 K."}, {"member": "TiF4", "note": "None up to 923 K in rev-vdW-DF2, r²SCAN+rVV10, optB88-vdW and RPBE. TiF3 leaves as fast as its vapour pressure in the model allows at 375 to 400 °C in r²SCAN+rVV10; 325 to 350 °C in optB88-vdW. That rate is an upper bound, and the pressure can be several powers of ten off, so any etching, onset or end of growth there is unsure."}, {"member": "TiI4", "note": "None up to 923 K in rev-vdW-DF2, r²SCAN+rVV10, optB88-vdW and RPBE. Near or below the simulated amounts of I*, DFT's layers rebuild the face or react, so their saturation is unsure, and a real face may go on reacting."}]}, {"quantity": "the lowest temperature at which one dose of the precursor by itself leaves a C atom a nm² in broken ligands, in K", "methods_and_checks": ["Our own mean-field simulations of thermal ALD on one face of the film, every 25 °C from 50 to 650 °C, with rate constants from plane-wave DFT: rev-vdW-DF2's structures and vibrations, and each functional's single points. Doses are 10 Pa of the precursor for 2 s and 100 Pa of each co-reactant for 10 s. optB88-vdW is close kin to rev-vdW-DF2, and RPBE has no dispersion, which can give a molecule a false barrier to landing. The model has only the film's own surface and buries free carbon only where a quantity says so, so it can miss the decomposition that ends a real window. It assumes that by-products never return, so that an uphill cycle can run, that a dose of Si or B limits itself, and that just one layer of a compound film can react in a cycle, and mixes freely. It also assumes that H and a co-reactant's own species don't crowd the precursor's, though in DFT's layers they do. Many windows rest on that, so a note gives rev-vdW-DF2's value with shared crowding where it differs. Each cycle has its own list of steps, whose choice can change a carbon-bearing precursor's growth hundreds of times, and decide whether there is any. A full layer can jam, since a step's products need their whole size in it, which can give a false lack of growth. Growth can be very sensitive to those sizes: making one residue 7% smaller cut one cycle's a hundredfold, and giving fragments that differ only in H their own sizes, in place of one, moved some onsets by over 200 K, in several functionals alike. Growth counts as the film's where it's near its composition, the precursor doesn't go on depositing with its residues, and no one foreign solid stays favoured, with over one atom a nm² of its foreign elements on the face, through all the doses (in unlimited growth, the precursor's) of the last cycle, or of most of the last ones where they swing. One usually is after some dose, so a real film may be impure. Growth doesn't count as self-limited where a longer dose of the precursor, or of a co-reactant with Al or Zn, was found to raise the deposit steeply, to several layers. All four functionals put every checked deposition from a halide, a carbonyl or RuO4 too far uphill, by about half of its enthalpy's mean size, so a lack of growth, or etching, may be false even where they agree. This model missed our pass mark against published processes (70% of each outcome right, and temperatures within 50 K, better than guessing their median and 75% in order). So did an earlier version, whose cases guided its changes. It ran at its own doses, on flat faces, and is fitted to no case, but wasn't built blind to any. Growth counted, self-limited or not, at any temperature that the paper tried, unless one foreign solid stayed favoured. The figures are rev-vdW-DF2's. Its new cases are too few for a pass. Of 6 processes that grew the metal, it grew it in 3, but all of those are just old cases with one more dose. In 6 that grew an oxide or a nitride, it grew no metal, but nothing else either. For 7 precursors, its temperatures of decomposition were a mean 219 K from the published ones (42% of the absolute temperature; +162 K with its sign), or 120 K (23%; +40 K) if their carbon can become graphite, against 85 K for guessing their median. Many of the published ones are only upper bounds, and one is disputed. On the old cases, which are no test of the changes, it grew the metal in 19 of the 24 that did (RPBE in 4, and rev-vdW-DF2 in 2 if every adsorbate crowds every other), and wrongly in 3 of the 11 that didn't. It was off by 78 K (16%; +58 K) in 18 lowest reported temperatures of growth, against 47 K for guessing, and by 267 K (50%; +255 K) in 8 of decomposition, or 126 K (24%; +37 K) with graphite, against 86 K. Temperatures outside 50 to 650 °C count as those ends, and without graphite 9 of the 15 precursors didn't decompose below 650 °C. Most of the processes that grew the metal burn the ligands of Ru, Rh or Ir, and none confirms the model's growth from a chloride, or of a silicide or an aluminide. The model also missed our pass mark on published processes for Co, Cu, Ni, Pt, W and four nitrides, with no silicide or aluminide among them. They were listed beforehand, but the model was then changed after runs on closely related cycles, and a few weren't calculated. In rev-vdW-DF2 it grew the metal in 13 of 15 that did (7 if every adsorbate crowds every other, and 4 in RPBE), though two of those were only a Cu precursor's own decomposition. The count stayed at 13 until more of nitrogen's steps were added, which made it 14, but that came after these results had been seen, so the gain is no test. It grew the metal in just 2 of 12 more that had been set aside as poorer tests. It grew a conducting nitride in 2 of 10 that did, and only from 450 °C. Of 28 that gave an oxide, another nitride or nothing, it wrongly grew the conductor in 11 (4 with that crowding), and nothing in 14. With O₂ or O₃ as the only co-reactant, all 12 processes of Co, Cu, Ni and W really gave oxides, but it gave the metal in 7. It was off by a mean 122 K (23% of the absolute temperature; +89 K with its sign) in 11 lowest reported temperatures of growth, most of all on the nitrides, against 79 K for guessing their median. In 11 temperatures of decomposition, many only bounds and none on Cu or Ni, it was off by 264 K (51%; +264 K), or 135 K (26%; +84 K) with graphite, against 66 K. Those figures count as 650 °C the 2 that didn't grow below that, and the 7 that didn't decompose (1 with graphite)."], "members": [{"member": "Ti(C6H6)2", "note": "None up to 923 K in RPBE. Perhaps lower in rev-vdW-DF2, r²SCAN+rVV10 and optB88-vdW. The precursor's carbon has no sink in the model's main runs, so any that stays shuts the face, and limits the growth by assumption. A lack of deposition by the precursor alone, or a window's upper end, is therefore no sign that it's stable. In the other limit, if its carbon can also become graphite with no barrier, which may be too easy, the precursor alone first goes on depositing at 425 °C in rev-vdW-DF2. Only bare C atoms and chains become graphite, so any other fragments can jam the face, and delay that by over 100 K.", "rev-vdW-DF2": 323.0, "r²SCAN+rVV10": 323.0, "optB88-vdW": 323.0}, {"member": "Ti(CH3)2Cp2", "note": "None up to 923 K in RPBE. Perhaps lower in rev-vdW-DF2, r²SCAN+rVV10 and optB88-vdW. The precursor's carbon has no sink in the model's main runs, so any that stays shuts the face, and limits the growth by assumption. A lack of deposition by the precursor alone, or a window's upper end, is therefore no sign that it's stable. In the other limit, if its carbon can also become graphite with no barrier, which may be too easy, the precursor alone first goes on depositing at 475 °C in rev-vdW-DF2. Only bare C atoms and chains become graphite, so any other fragments can jam the face, and delay that by over 100 K.", "rev-vdW-DF2": 323.0, "r²SCAN+rVV10": 323.0, "optB88-vdW": 323.0}, {"member": "Ti(CH3)Cl3", "note": "None up to 923 K in RPBE. Perhaps lower in rev-vdW-DF2, r²SCAN+rVV10 and optB88-vdW. The precursor's carbon has no sink in the model's main runs, so any that stays shuts the face, and limits the growth by assumption. A lack of deposition by the precursor alone, or a window's upper end, is therefore no sign that it's stable. In the other limit, if its carbon can also become graphite with no barrier, which may be too easy, the precursor alone first goes on depositing at 200 °C in rev-vdW-DF2. Only bare C atoms and chains become graphite, so any other fragments can jam the face, and delay that by over 100 K. Near or below the simulated amounts of C*, DFT's layers rebuild the face or react, so their saturation is unsure, and a real face may go on reacting.", "rev-vdW-DF2": 323.0, "r²SCAN+rVV10": 323.0, "optB88-vdW": 323.0}, {"member": "Ti(CH3CH(CH3)O)4", "note": "None up to 923 K in RPBE. With shared crowding, 398 K. The precursor's carbon has no sink in the model's main runs, so any that stays shuts the face, and limits the growth by assumption. A lack of deposition by the precursor alone, or a window's upper end, is therefore no sign that it's stable. In the other limit, if its carbon can also become graphite with no barrier, which may be too easy, the precursor alone first goes on depositing at 650 °C in rev-vdW-DF2. Only bare C atoms and chains become graphite, so any other fragments can jam the face, and delay that by over 100 K. Near or below the simulated amounts of O*, DFT's layers rebuild the face or react, so their saturation is unsure, and a real face may go on reacting.", "rev-vdW-DF2": 373.0, "r²SCAN+rVV10": 398.0, "optB88-vdW": 398.0}, {"member": "Ti(N(CH3)2)2Cl2", "note": "None up to 923 K in RPBE. With shared crowding, 398 K. Any metal from the precursor by itself grows at this compound face's rates, though it would soon cover the face, so such growth may be false. The precursor's carbon has no sink in the model's main runs, so any that stays shuts the face, and limits the growth by assumption. A lack of deposition by the precursor alone, or a window's upper end, is therefore no sign that it's stable. In the other limit, if its carbon can also become graphite with no barrier, which may be too easy, the precursor alone first goes on depositing at 225 °C in rev-vdW-DF2. Only bare C atoms and chains become graphite, so any other fragments can jam the face, and delay that by over 100 K. Near or below the simulated amounts of C*, DFT's layers rebuild the face or react, so their saturation is unsure, and a real face may go on reacting.", "rev-vdW-DF2": 373.0, "r²SCAN+rVV10": 423.0, "optB88-vdW": 423.0}, {"member": "Ti(N(CH3)2)3Cp", "note": "None up to 923 K in RPBE. With shared crowding, 423 K. The precursor's carbon has no sink in the model's main runs, so any that stays shuts the face, and limits the growth by assumption. A lack of deposition by the precursor alone, or a window's upper end, is therefore no sign that it's stable. In the other limit, if its carbon can also become graphite with no barrier, which may be too easy, the precursor alone first goes on depositing at 575 °C in rev-vdW-DF2. Only bare C atoms and chains become graphite, so any other fragments can jam the face, and delay that by over 100 K.", "rev-vdW-DF2": 398.0, "r²SCAN+rVV10": 423.0, "optB88-vdW": 423.0}, {"member": "Ti(N(CH3)2)4", "note": "None up to 923 K in RPBE. Perhaps lower in rev-vdW-DF2 and optB88-vdW. Any metal from the precursor by itself grows at this compound face's rates, though it would soon cover the face, so such growth may be false. The precursor's carbon has no sink in the model's main runs, so any that stays shuts the face, and limits the growth by assumption. A lack of deposition by the precursor alone, or a window's upper end, is therefore no sign that it's stable. In the other limit, if its carbon can also become graphite with no barrier, which may be too easy, the precursor alone first goes on depositing at 150 °C in rev-vdW-DF2. Only bare C atoms and chains become graphite, so any other fragments can jam the face, and delay that by over 100 K. Near or below the simulated amounts of C*, DFT's layers rebuild the face or react, so their saturation is unsure, and a real face may go on reacting.", "rev-vdW-DF2": 323.0, "r²SCAN+rVV10": 348.0, "optB88-vdW": 323.0}, {"member": "TiCpCl3", "note": "None up to 923 K in RPBE. The precursor's carbon has no sink in the model's main runs, so any that stays shuts the face, and limits the growth by assumption. A lack of deposition by the precursor alone, or a window's upper end, is therefore no sign that it's stable. In the other limit, if its carbon can also become graphite with no barrier, which may be too easy, the precursor alone first goes on depositing at 475 °C in rev-vdW-DF2. Only bare C atoms and chains become graphite, so any other fragments can jam the face, and delay that by over 100 K.", "rev-vdW-DF2": 623.0, "r²SCAN+rVV10": 648.0}]}, {"quantity": "the lowest temperature at which the precursor by itself goes on depositing if its carbon can also become graphite with no barrier, in K", "methods_and_checks": ["Our own mean-field simulations of thermal ALD on one face of the film, every 25 °C from 50 to 650 °C, with rate constants from plane-wave DFT: rev-vdW-DF2's structures and vibrations, and each functional's single points. Doses are 10 Pa of the precursor for 2 s and 100 Pa of each co-reactant for 10 s. optB88-vdW is close kin to rev-vdW-DF2, and RPBE has no dispersion, which can give a molecule a false barrier to landing. The model has only the film's own surface and buries free carbon only where a quantity says so, so it can miss the decomposition that ends a real window. It assumes that by-products never return, so that an uphill cycle can run, that a dose of Si or B limits itself, and that just one layer of a compound film can react in a cycle, and mixes freely. It also assumes that H and a co-reactant's own species don't crowd the precursor's, though in DFT's layers they do. Many windows rest on that, so a note gives rev-vdW-DF2's value with shared crowding where it differs. Each cycle has its own list of steps, whose choice can change a carbon-bearing precursor's growth hundreds of times, and decide whether there is any. A full layer can jam, since a step's products need their whole size in it, which can give a false lack of growth. Growth can be very sensitive to those sizes: making one residue 7% smaller cut one cycle's a hundredfold, and giving fragments that differ only in H their own sizes, in place of one, moved some onsets by over 200 K, in several functionals alike. Growth counts as the film's where it's near its composition, the precursor doesn't go on depositing with its residues, and no one foreign solid stays favoured, with over one atom a nm² of its foreign elements on the face, through all the doses (in unlimited growth, the precursor's) of the last cycle, or of most of the last ones where they swing. One usually is after some dose, so a real film may be impure. Growth doesn't count as self-limited where a longer dose of the precursor, or of a co-reactant with Al or Zn, was found to raise the deposit steeply, to several layers. All four functionals put every checked deposition from a halide, a carbonyl or RuO4 too far uphill, by about half of its enthalpy's mean size, so a lack of growth, or etching, may be false even where they agree. This model missed our pass mark against published processes (70% of each outcome right, and temperatures within 50 K, better than guessing their median and 75% in order). So did an earlier version, whose cases guided its changes. It ran at its own doses, on flat faces, and is fitted to no case, but wasn't built blind to any. Growth counted, self-limited or not, at any temperature that the paper tried, unless one foreign solid stayed favoured. The figures are rev-vdW-DF2's. Its new cases are too few for a pass. Of 6 processes that grew the metal, it grew it in 3, but all of those are just old cases with one more dose. In 6 that grew an oxide or a nitride, it grew no metal, but nothing else either. For 7 precursors, its temperatures of decomposition were a mean 219 K from the published ones (42% of the absolute temperature; +162 K with its sign), or 120 K (23%; +40 K) if their carbon can become graphite, against 85 K for guessing their median. Many of the published ones are only upper bounds, and one is disputed. On the old cases, which are no test of the changes, it grew the metal in 19 of the 24 that did (RPBE in 4, and rev-vdW-DF2 in 2 if every adsorbate crowds every other), and wrongly in 3 of the 11 that didn't. It was off by 78 K (16%; +58 K) in 18 lowest reported temperatures of growth, against 47 K for guessing, and by 267 K (50%; +255 K) in 8 of decomposition, or 126 K (24%; +37 K) with graphite, against 86 K. Temperatures outside 50 to 650 °C count as those ends, and without graphite 9 of the 15 precursors didn't decompose below 650 °C. Most of the processes that grew the metal burn the ligands of Ru, Rh or Ir, and none confirms the model's growth from a chloride, or of a silicide or an aluminide. The model also missed our pass mark on published processes for Co, Cu, Ni, Pt, W and four nitrides, with no silicide or aluminide among them. They were listed beforehand, but the model was then changed after runs on closely related cycles, and a few weren't calculated. In rev-vdW-DF2 it grew the metal in 13 of 15 that did (7 if every adsorbate crowds every other, and 4 in RPBE), though two of those were only a Cu precursor's own decomposition. The count stayed at 13 until more of nitrogen's steps were added, which made it 14, but that came after these results had been seen, so the gain is no test. It grew the metal in just 2 of 12 more that had been set aside as poorer tests. It grew a conducting nitride in 2 of 10 that did, and only from 450 °C. Of 28 that gave an oxide, another nitride or nothing, it wrongly grew the conductor in 11 (4 with that crowding), and nothing in 14. With O₂ or O₃ as the only co-reactant, all 12 processes of Co, Cu, Ni and W really gave oxides, but it gave the metal in 7. It was off by a mean 122 K (23% of the absolute temperature; +89 K with its sign) in 11 lowest reported temperatures of growth, most of all on the nitrides, against 79 K for guessing their median. In 11 temperatures of decomposition, many only bounds and none on Cu or Ni, it was off by 264 K (51%; +264 K), or 135 K (26%; +84 K) with graphite, against 66 K. Those figures count as 650 °C the 2 that didn't grow below that, and the 7 that didn't decompose (1 with graphite)."], "members": [{"member": "Ti(C6H6)2", "note": "No temperature can be given in RPBE. The precursor's carbon has no sink in the model's main runs, so any that stays shuts the face, and limits the growth by assumption. A lack of deposition by the precursor alone, or a window's upper end, is therefore no sign that it's stable. In the other limit, if its carbon can also become graphite with no barrier, which may be too easy, the precursor alone first goes on depositing at 425 °C in rev-vdW-DF2. Only bare C atoms and chains become graphite, so any other fragments can jam the face, and delay that by over 100 K.", "rev-vdW-DF2": 698.0, "r²SCAN+rVV10": 748.0, "optB88-vdW": 723.0}, {"member": "Ti(CH3)2Cp2", "note": "No temperature can be given in RPBE. The precursor's carbon has no sink in the model's main runs, so any that stays shuts the face, and limits the growth by assumption. A lack of deposition by the precursor alone, or a window's upper end, is therefore no sign that it's stable. In the other limit, if its carbon can also become graphite with no barrier, which may be too easy, the precursor alone first goes on depositing at 475 °C in rev-vdW-DF2. Only bare C atoms and chains become graphite, so any other fragments can jam the face, and delay that by over 100 K.", "rev-vdW-DF2": 748.0, "r²SCAN+rVV10": 748.0, "optB88-vdW": 723.0}, {"member": "Ti(CH3)Cl3", "note": "No temperature can be given in RPBE. The precursor's carbon has no sink in the model's main runs, so any that stays shuts the face, and limits the growth by assumption. A lack of deposition by the precursor alone, or a window's upper end, is therefore no sign that it's stable. In the other limit, if its carbon can also become graphite with no barrier, which may be too easy, the precursor alone first goes on depositing at 200 °C in rev-vdW-DF2. Only bare C atoms and chains become graphite, so any other fragments can jam the face, and delay that by over 100 K. Near or below the simulated amounts of C*, DFT's layers rebuild the face or react, so their saturation is unsure, and a real face may go on reacting.", "r²SCAN+rVV10": 523.0}, {"member": "Ti(CH3CH(CH3)O)4", "note": "No temperature can be given in r²SCAN+rVV10, optB88-vdW and RPBE. With shared crowding, none. The precursor's carbon has no sink in the model's main runs, so any that stays shuts the face, and limits the growth by assumption. A lack of deposition by the precursor alone, or a window's upper end, is therefore no sign that it's stable. In the other limit, if its carbon can also become graphite with no barrier, which may be too easy, the precursor alone first goes on depositing at 650 °C in rev-vdW-DF2. Only bare C atoms and chains become graphite, so any other fragments can jam the face, and delay that by over 100 K. Near or below the simulated amounts of O*, DFT's layers rebuild the face or react, so their saturation is unsure, and a real face may go on reacting.", "rev-vdW-DF2": 923.0}, {"member": "Ti(N(CH3)2)2Cl2", "note": "No temperature can be given in RPBE. Any metal from the precursor by itself grows at this compound face's rates, though it would soon cover the face, so such growth may be false. The precursor's carbon has no sink in the model's main runs, so any that stays shuts the face, and limits the growth by assumption. A lack of deposition by the precursor alone, or a window's upper end, is therefore no sign that it's stable. In the other limit, if its carbon can also become graphite with no barrier, which may be too easy, the precursor alone first goes on depositing at 225 °C in rev-vdW-DF2. Only bare C atoms and chains become graphite, so any other fragments can jam the face, and delay that by over 100 K. Near or below the simulated amounts of C*, DFT's layers rebuild the face or react, so their saturation is unsure, and a real face may go on reacting.", "rev-vdW-DF2": 498.0, "r²SCAN+rVV10": 523.0, "optB88-vdW": 498.0}, {"member": "Ti(N(CH3)2)3Cp", "note": "No temperature can be given in RPBE. With shared crowding, none. The precursor's carbon has no sink in the model's main runs, so any that stays shuts the face, and limits the growth by assumption. A lack of deposition by the precursor alone, or a window's upper end, is therefore no sign that it's stable. In the other limit, if its carbon can also become graphite with no barrier, which may be too easy, the precursor alone first goes on depositing at 575 °C in rev-vdW-DF2. Only bare C atoms and chains become graphite, so any other fragments can jam the face, and delay that by over 100 K.", "rev-vdW-DF2": 848.0, "r²SCAN+rVV10": 773.0, "optB88-vdW": 723.0}, {"member": "Ti(N(CH3)2)4", "note": "No temperature can be given in RPBE. Any metal from the precursor by itself grows at this compound face's rates, though it would soon cover the face, so such growth may be false. The precursor's carbon has no sink in the model's main runs, so any that stays shuts the face, and limits the growth by assumption. A lack of deposition by the precursor alone, or a window's upper end, is therefore no sign that it's stable. In the other limit, if its carbon can also become graphite with no barrier, which may be too easy, the precursor alone first goes on depositing at 150 °C in rev-vdW-DF2. Only bare C atoms and chains become graphite, so any other fragments can jam the face, and delay that by over 100 K. Near or below the simulated amounts of C*, DFT's layers rebuild the face or react, so their saturation is unsure, and a real face may go on reacting.", "rev-vdW-DF2": 423.0, "r²SCAN+rVV10": 448.0, "optB88-vdW": 423.0}, {"member": "TiCpCl3", "note": "No temperature can be given in RPBE. With shared crowding, 923 K. The precursor's carbon has no sink in the model's main runs, so any that stays shuts the face, and limits the growth by assumption. A lack of deposition by the precursor alone, or a window's upper end, is therefore no sign that it's stable. In the other limit, if its carbon can also become graphite with no barrier, which may be too easy, the precursor alone first goes on depositing at 475 °C in rev-vdW-DF2. Only bare C atoms and chains become graphite, so any other fragments can jam the face, and delay that by over 100 K.", "rev-vdW-DF2": 748.0, "r²SCAN+rVV10": 773.0, "optB88-vdW": 723.0}]}, {"quantity": "the width of the film's window of self-limited growth up to 400 °C, in K (25 for each temperature in it)", "methods_and_checks": ["Our own mean-field simulations of thermal ALD on one face of the film, every 25 °C from 50 to 650 °C, with rate constants from plane-wave DFT: rev-vdW-DF2's structures and vibrations, and each functional's single points. Doses are 10 Pa of the precursor for 2 s and 100 Pa of each co-reactant for 10 s. optB88-vdW is close kin to rev-vdW-DF2, and RPBE has no dispersion, which can give a molecule a false barrier to landing. The model has only the film's own surface and buries free carbon only where a quantity says so, so it can miss the decomposition that ends a real window. It assumes that by-products never return, so that an uphill cycle can run, that a dose of Si or B limits itself, and that just one layer of a compound film can react in a cycle, and mixes freely. It also assumes that H and a co-reactant's own species don't crowd the precursor's, though in DFT's layers they do. Many windows rest on that, so a note gives rev-vdW-DF2's value with shared crowding where it differs. Each cycle has its own list of steps, whose choice can change a carbon-bearing precursor's growth hundreds of times, and decide whether there is any. A full layer can jam, since a step's products need their whole size in it, which can give a false lack of growth. Growth can be very sensitive to those sizes: making one residue 7% smaller cut one cycle's a hundredfold, and giving fragments that differ only in H their own sizes, in place of one, moved some onsets by over 200 K, in several functionals alike. Growth counts as the film's where it's near its composition, the precursor doesn't go on depositing with its residues, and no one foreign solid stays favoured, with over one atom a nm² of its foreign elements on the face, through all the doses (in unlimited growth, the precursor's) of the last cycle, or of most of the last ones where they swing. One usually is after some dose, so a real film may be impure. Growth doesn't count as self-limited where a longer dose of the precursor, or of a co-reactant with Al or Zn, was found to raise the deposit steeply, to several layers. All four functionals put every checked deposition from a halide, a carbonyl or RuO4 too far uphill, by about half of its enthalpy's mean size, so a lack of growth, or etching, may be false even where they agree. This model missed our pass mark against published processes (70% of each outcome right, and temperatures within 50 K, better than guessing their median and 75% in order). So did an earlier version, whose cases guided its changes. It ran at its own doses, on flat faces, and is fitted to no case, but wasn't built blind to any. Growth counted, self-limited or not, at any temperature that the paper tried, unless one foreign solid stayed favoured. The figures are rev-vdW-DF2's. Its new cases are too few for a pass. Of 6 processes that grew the metal, it grew it in 3, but all of those are just old cases with one more dose. In 6 that grew an oxide or a nitride, it grew no metal, but nothing else either. For 7 precursors, its temperatures of decomposition were a mean 219 K from the published ones (42% of the absolute temperature; +162 K with its sign), or 120 K (23%; +40 K) if their carbon can become graphite, against 85 K for guessing their median. Many of the published ones are only upper bounds, and one is disputed. On the old cases, which are no test of the changes, it grew the metal in 19 of the 24 that did (RPBE in 4, and rev-vdW-DF2 in 2 if every adsorbate crowds every other), and wrongly in 3 of the 11 that didn't. It was off by 78 K (16%; +58 K) in 18 lowest reported temperatures of growth, against 47 K for guessing, and by 267 K (50%; +255 K) in 8 of decomposition, or 126 K (24%; +37 K) with graphite, against 86 K. Temperatures outside 50 to 650 °C count as those ends, and without graphite 9 of the 15 precursors didn't decompose below 650 °C. Most of the processes that grew the metal burn the ligands of Ru, Rh or Ir, and none confirms the model's growth from a chloride, or of a silicide or an aluminide. The model also missed our pass mark on published processes for Co, Cu, Ni, Pt, W and four nitrides, with no silicide or aluminide among them. They were listed beforehand, but the model was then changed after runs on closely related cycles, and a few weren't calculated. In rev-vdW-DF2 it grew the metal in 13 of 15 that did (7 if every adsorbate crowds every other, and 4 in RPBE), though two of those were only a Cu precursor's own decomposition. The count stayed at 13 until more of nitrogen's steps were added, which made it 14, but that came after these results had been seen, so the gain is no test. It grew the metal in just 2 of 12 more that had been set aside as poorer tests. It grew a conducting nitride in 2 of 10 that did, and only from 450 °C. Of 28 that gave an oxide, another nitride or nothing, it wrongly grew the conductor in 11 (4 with that crowding), and nothing in 14. With O₂ or O₃ as the only co-reactant, all 12 processes of Co, Cu, Ni and W really gave oxides, but it gave the metal in 7. It was off by a mean 122 K (23% of the absolute temperature; +89 K with its sign) in 11 lowest reported temperatures of growth, most of all on the nitrides, against 79 K for guessing their median. In 11 temperatures of decomposition, many only bounds and none on Cu or Ni, it was off by 264 K (51%; +264 K), or 135 K (26%; +84 K) with graphite, against 66 K. Those figures count as 650 °C the 2 that didn't grow below that, and the 7 that didn't decompose (1 with graphite)."], "members": [{"member": "Ti(C6H6)2", "note": "The precursor's carbon has no sink in the model's main runs, so any that stays shuts the face, and limits the growth by assumption. A lack of deposition by the precursor alone, or a window's upper end, is therefore no sign that it's stable. In the other limit, if its carbon can also become graphite with no barrier, which may be too easy, the precursor alone first goes on depositing at 425 °C in rev-vdW-DF2. Only bare C atoms and chains become graphite, so any other fragments can jam the face, and delay that by over 100 K. Near or below the simulated amounts of Si*, DFT's layers rebuild the face or react, so their saturation is unsure, and a real face may go on reacting.", "rev-vdW-DF2": 0.0, "r²SCAN+rVV10": 0.0, "RPBE": 0.0}, {"member": "Ti(CH3)2Cp2", "note": "The precursor's carbon has no sink in the model's main runs, so any that stays shuts the face, and limits the growth by assumption. A lack of deposition by the precursor alone, or a window's upper end, is therefore no sign that it's stable. In the other limit, if its carbon can also become graphite with no barrier, which may be too easy, the precursor alone first goes on depositing at 475 °C in rev-vdW-DF2. Only bare C atoms and chains become graphite, so any other fragments can jam the face, and delay that by over 100 K. Near or below the simulated amounts of Si*, DFT's layers rebuild the face or react, so their saturation is unsure, and a real face may go on reacting.", "rev-vdW-DF2": 0.0, "r²SCAN+rVV10": 0.0, "RPBE": 0.0}, {"member": "Ti(CH3)Cl3", "note": "The precursor's carbon has no sink in the model's main runs, so any that stays shuts the face, and limits the growth by assumption. A lack of deposition by the precursor alone, or a window's upper end, is therefore no sign that it's stable. In the other limit, if its carbon can also become graphite with no barrier, which may be too easy, the precursor alone first goes on depositing at 200 °C in rev-vdW-DF2. Only bare C atoms and chains become graphite, so any other fragments can jam the face, and delay that by over 100 K. Near or below the simulated amounts of C* and Si*, DFT's layers rebuild the face or react, so their saturation is unsure, and a real face may go on reacting.", "rev-vdW-DF2": 0.0, "r²SCAN+rVV10": 0.0, "RPBE": 0.0}, {"member": "Ti(CH3CH(CH3)O)4", "note": "The precursor's carbon has no sink in the model's main runs, so any that stays shuts the face, and limits the growth by assumption. A lack of deposition by the precursor alone, or a window's upper end, is therefore no sign that it's stable. In the other limit, if its carbon can also become graphite with no barrier, which may be too easy, the precursor alone first goes on depositing at 650 °C in rev-vdW-DF2. Only bare C atoms and chains become graphite, so any other fragments can jam the face, and delay that by over 100 K. Near or below the simulated amounts of O* and Si*, DFT's layers rebuild the face or react, so their saturation is unsure, and a real face may go on reacting.", "rev-vdW-DF2": 0.0, "r²SCAN+rVV10": 0.0, "RPBE": 0.0}, {"member": "Ti(N(CH3)2)2Cl2", "note": "Any metal from the precursor by itself grows at this compound face's rates, though it would soon cover the face, so such growth may be false. The precursor's carbon has no sink in the model's main runs, so any that stays shuts the face, and limits the growth by assumption. A lack of deposition by the precursor alone, or a window's upper end, is therefore no sign that it's stable. In the other limit, if its carbon can also become graphite with no barrier, which may be too easy, the precursor alone first goes on depositing at 225 °C in rev-vdW-DF2. Only bare C atoms and chains become graphite, so any other fragments can jam the face, and delay that by over 100 K. Near or below the simulated amounts of C* and Si*, DFT's layers rebuild the face or react, so their saturation is unsure, and a real face may go on reacting.", "rev-vdW-DF2": 0.0, "r²SCAN+rVV10": 0.0, "RPBE": 0.0}, {"member": "Ti(N(CH3)2)3Cp", "note": "The precursor's carbon has no sink in the model's main runs, so any that stays shuts the face, and limits the growth by assumption. A lack of deposition by the precursor alone, or a window's upper end, is therefore no sign that it's stable. In the other limit, if its carbon can also become graphite with no barrier, which may be too easy, the precursor alone first goes on depositing at 575 °C in rev-vdW-DF2. Only bare C atoms and chains become graphite, so any other fragments can jam the face, and delay that by over 100 K. Near or below the simulated amounts of Si*, DFT's layers rebuild the face or react, so their saturation is unsure, and a real face may go on reacting.", "rev-vdW-DF2": 0.0, "r²SCAN+rVV10": 0.0, "RPBE": 0.0}, {"member": "Ti(N(CH3)2)4", "note": "Any metal from the precursor by itself grows at this compound face's rates, though it would soon cover the face, so such growth may be false. The precursor's carbon has no sink in the model's main runs, so any that stays shuts the face, and limits the growth by assumption. A lack of deposition by the precursor alone, or a window's upper end, is therefore no sign that it's stable. In the other limit, if its carbon can also become graphite with no barrier, which may be too easy, the precursor alone first goes on depositing at 150 °C in rev-vdW-DF2. Only bare C atoms and chains become graphite, so any other fragments can jam the face, and delay that by over 100 K. Near or below the simulated amounts of C* and Si*, DFT's layers rebuild the face or react, so their saturation is unsure, and a real face may go on reacting.", "rev-vdW-DF2": 0.0, "r²SCAN+rVV10": 0.0, "RPBE": 0.0}, {"member": "TiBr4", "note": "Near or below the simulated amounts of Si*, DFT's layers rebuild the face or react, so their saturation is unsure, and a real face may go on reacting.", "rev-vdW-DF2": 0.0, "r²SCAN+rVV10": 0.0, "RPBE": 0.0}, {"member": "TiCl4", "note": "Near or below the simulated amounts of Si*, DFT's layers rebuild the face or react, so their saturation is unsure, and a real face may go on reacting.", "rev-vdW-DF2": 0.0, "r²SCAN+rVV10": 0.0, "RPBE": 0.0}, {"member": "TiCpCl3", "note": "The precursor's carbon has no sink in the model's main runs, so any that stays shuts the face, and limits the growth by assumption. A lack of deposition by the precursor alone, or a window's upper end, is therefore no sign that it's stable. In the other limit, if its carbon can also become graphite with no barrier, which may be too easy, the precursor alone first goes on depositing at 475 °C in rev-vdW-DF2. Only bare C atoms and chains become graphite, so any other fragments can jam the face, and delay that by over 100 K. Near or below the simulated amounts of Si*, DFT's layers rebuild the face or react, so their saturation is unsure, and a real face may go on reacting.", "rev-vdW-DF2": 0.0, "r²SCAN+rVV10": 0.0, "RPBE": 0.0}, {"member": "TiF4", "note": "With shared crowding, 75 K. TiF3 leaves as fast as its vapour pressure in the model allows at 375 to 425 °C in r²SCAN+rVV10; 325 to 350 °C in optB88-vdW. That rate is an upper bound, and the pressure can be several powers of ten off, so any etching, onset or end of growth there is unsure. In rev-vdW-DF2 at 350 to 400 °C a dose converts or removes nearly all of the main solid in the one layer within reach, so with a deeper reach it might go on. Near or below the simulated amounts of Si*, DFT's layers rebuild the face or react, so their saturation is unsure, and a real face may go on reacting.", "rev-vdW-DF2": 50.0, "RPBE": 0.0}, {"member": "TiI4", "note": "Near or below the simulated amounts of I* and Si*, DFT's layers rebuild the face or react, so their saturation is unsure, and a real face may go on reacting.", "rev-vdW-DF2": 0.0, "r²SCAN+rVV10": 0.0, "RPBE": 0.0}]}]}